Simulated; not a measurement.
{"material": "Im-3m Li(110) on Fm-3m CaF₂(111)", "family": "metals on semiconductors and insulators", "design": {"substrate": "CaF2", "film": "Li", "fit": 1}, "method": "One abrupt interface between two stoichiometric slabs in vacuum, at 0 K, with the film strained to the substrate. Indices are on the axes of each space group's standard setting. Each crystal was relaxed beforehand in r²SCAN+rVV10 in VASP. The learned potential PET-MAD ranked its faces and endings, and with D3 chose the arrangement, and but for magnetic metals and some other magnets set the film's thinning and inner displacements and each slab's far face, which DFT holds as they are. r²SCAN+rVV10 in our DFT code (PAW, 480 eV, dipole correction) relaxed up to 6 Å on each side of the interface, and the same atoms of each slab alone, for up to three pairs of endings. The values are those of the pair with the highest work of separation less the cost of its two cuts, which is the potential's less what the bare slabs gain in DFT. Band edges are those of the unstrained bulk crystals in HSE06, plus any spin–orbit shift from r²SCAN in VASP, lined up by the atoms' potentials in each slab's middle, and followed to the interface along any field there.", "check_against_measurements": {"summary": "The barriers were compared with published measurements on 249 pairs, whatever face was measured and with a pair's two barriers related by its measured gap, and were 0.45 eV off for electrons and 0.53 for holes (root mean square), with the largest misses on wide gaps. Their differences between two substrates under one metal beat predicting none, though for electrons only narrowly without the gaps of over 5 eV, but those between two metals on one substrate didn't: they were 0.44 eV off against 0.38, though 70% of those measured at 0.2 eV or more had the right sign. The works were compared with those of 62 pairs, mostly from liquid drops on ceramics or glass and then raised by 28% (the median by which the solid metals' calculated surface energies exceed their liquids' measured surface tensions), and were 0.76 J/m² too high on average, most of all on nitrides, SiC and diamond, and their differences were worse than predicting none (1.04 against 0.54 J/m²). The dipole is unchecked. Where two metals' barriers were calculated to differ by 0.65 eV or more, the measured difference was typically a third of that, so a ranking of metals is the calculation's, and may not hold in real contacts. The 25 electron barriers that were calculated at 0.6 eV or less, with 1.5 eV or more for holes, were 0.5 eV too low on average. About a fifth of the library was added after this comparison: most of its magnets, ordered alloys and semimetals, every crystal of over 24 atoms, and those with Pr, Nd or a noble gas. Eleven electron barriers with those metals, seven of them Cr's, were then 0.77 eV off, or 0.43 without Cr on BN, which was 2.2 eV too low. Three more were stopped unfinished.", "properties": {"electron barrier": {"bar": "missed, with an error in a change of substrate of 0.63 eV, against a bar of 0.40 and 1.31 for predicting no change", "least_change_taken_as_resolved": "0.65 eV"}, "hole barrier": {"bar": "missed, with an error in a change of substrate of 0.80 eV, against a bar of 0.40 and 1.71 for predicting no change", "least_change_taken_as_resolved": "0.8 eV"}}, "failed": {"a barrier's change between two metals on one substrate": "an error of 0.44 eV, against a bar of 0.40 and 0.38 for predicting no change", "work of separation": "an error in a change of 1.04 J/m², against a bar of 0.45 and 0.54 for predicting no change"}}, "known_limit": "Against measurements of liquid metals on crystals with a gap, this method's works of separation did worse than predicting no change. They are those of ideal, clean faces, and can be many times the measured ones, above all on diamond, SiC and nitrides. Our DFT code often warns that a k-mesh, which is shifted off Γ, lacks the crystal's symmetry. For 107 bulk crystals with that warning, the HSE06 gaps were within 0.1 eV of VASP's. Its effect on the slabs is untested.", "warnings": ["Nothing tests how far the two crystals would react in time, or whether this interface could be grown. Other faces, endings or oxygen contents can give very different values."], "substrate": {"formula": "CaF2", "space_group": "Fm-3m", "lattice_lengths_A": [5.427, 5.427, 5.427], "face": "(111)", "cells_in_the_ending": 1, "outer_planes_before_relaxing": "F, Ca at 0.8 Å, F at 1.6 Å", "on_the_relaxed_bare_face": "each element's outermost atom lies at a depth of 0.0 Å for F and 0.8 Å for Ca", "hse06_gap_eV": 9.49, "r2scan_rvv10_gap_without_spin_orbit_coupling_eV": 7.94, "spin_orbit_coupling_included": false, "bare_ionisation_energy_eV": 9.66, "bare_electron_affinity_eV": 0.16}, "film": {"formula": "Li", "space_group": "Im-3m", "lattice_lengths_A": [3.474, 3.474, 3.474], "face": "(110)", "cells_in_the_ending": 1, "outer_planes_before_relaxing": "Li, Li at 2.5 Å", "note": "The lattice lengths are the unstrained crystal's, and the bare levels the strained film's.", "bare_work_function_eV": 3.27}, "fit": "9 cells of Li(110) on 6 of CaF₂(111), with [3-3-1] along [10-1], in 76.5 Å² and 153 atoms; the film is strained by +2.8% and −3.1% in the plane and +0.8% along its normal", "values": {"electron_barrier_eV": 1.47, "hole_barrier_eV": 8.02, "work_of_separation_J_per_m2": 0.37, "shortest_distance_across_A": 1.91, "interface_dipole_eV": 1.64}, "standard_errors": {}, "definitions": {"electron_barrier_eV": "The substrate's conduction edge less the Fermi level.", "hole_barrier_eV": "The Fermi level less the substrate's valence edge.", "work_of_separation_J_per_m2": "The energy to part the interface into two relaxed slabs, with the film still strained.", "shortest_distance_across_A": "The shortest distance between an atom of the substrate and one of the film.", "interface_dipole_eV": "How far joining raises the film's levels against the substrate's, from where a common vacuum level puts them."}, "search": ["the learned potential PET-MAD, with D3's dispersion, relaxed 32 placings, and has a work of separation of 0.91 J/m² for this one", "CaF₂ ends, before relaxing and in one cell of its face, in F, Ca at 0.8 Å, F at 1.6 Å"], "other_endings": [], "bonding": "shortest distance across 1.91 Å (Li–F, the film's atom first); contacts within 1.17 times their covalent radii and 0.7 Å of both atoms' shortest: Li–F 9.1 per nm² at 1.91–2.05 Å, Li–Ca 1.3 per nm² at 3.54 Å", "structure": {"cell_A": [[-7.675, 0.0, 0.0], [1.919, -9.97, 0.0], [0.0, 0.0, 43.2]], "symbols": "F Ca F F Ca F F Ca F F Ca F F Ca F F Ca F F Ca F F Ca F F Ca F F Ca F F Ca F F Ca F F Ca F F Ca F F Ca F F Ca F F Ca F F Ca F F Ca F F Ca F F Ca F F Ca F F Ca F F Ca F F Ca F F Ca F F Ca F F Ca F F Ca F F Ca F F Ca F F Ca F F Ca F F Ca F F Ca F F Ca F Li Li Li Li Li Li Li Li Li Li Li Li Li Li Li Li Li Li Li Li Li Li Li Li Li Li Li Li Li Li Li Li Li Li Li Li Li Li Li Li Li Li Li Li Li", "substrate_atoms": 108, "positions_from_the_learned_potential_A": [[-3.83, -6.64, 7.04], [-1.92, -5.54, 7.85], [-3.83, -4.43, 8.64], [-1.92, -5.54, 10.18], [-3.84, -4.43, 10.97], [-3.84, -6.65, 11.76], [-3.84, -4.43, 13.33], [-3.84, -6.65, 14.11], [-1.92, -5.54, 14.9], [-3.84, -6.65, 16.46], [-1.92, -5.54, 17.25], [-3.84, -4.43, 18.03], [-1.92, -5.52, 19.67], [-3.84, -4.41, 20.31], [-3.86, -6.63, 21.18], [-3.85, -4.4, 22.78], [-3.85, -6.6, 23.43], [-1.9, -5.54, 24.49], [-5.75, -3.32, 7.04], [-3.84, -2.22, 7.85], [-5.75, -1.11, 8.64], [-3.84, -2.22, 10.18], [-5.76, -1.11, 10.97], [-5.76, -3.32, 11.76], [-5.76, -1.11, 13.33], [-5.76, -3.32, 14.11], [-3.84, -2.22, 14.9], [-5.76, -3.32, 16.46], [-3.84, -2.22, 17.25], [-5.76, -1.11, 18.03], [-3.84, -2.2, 19.66], [-5.76, -1.1, 20.33], [-5.76, -3.27, 21.23], [-5.69, -1.13, 23.05], [-5.78, -3.37, 23.49], [-3.6, -2.71, 24.96], [0.0, -6.64, 7.04], [-5.75, -5.54, 7.85], [0.0, -4.43, 8.64], [-5.76, -5.54, 10.18], [-0.0, -4.43, 10.97], [0.0, -6.65, 11.76], [0.0, -4.43, 13.33], [0.0, -6.65, 14.11], [-5.76, -5.54, 14.9], [0.0, -6.65, 16.46], [-5.76, -5.54, 17.25], [0.0, -4.43, 18.03], [-5.75, -5.52, 19.66], [0.01, -4.42, 20.31], [0.01, -6.66, 21.17], [0.03, -4.46, 22.74], [-0.0, -6.64, 23.42], [-5.76, -5.57, 24.51], [-1.91, -3.32, 7.04], [0.0, -2.22, 7.85], [-1.91, -1.11, 8.64], [0.0, -2.22, 10.18], [-1.92, -1.11, 10.97], [-1.92, -3.32, 11.76], [-1.92, -1.11, 13.33], [-1.92, -3.32, 14.11], [0.0, -2.22, 14.9], [-1.92, -3.32, 16.46], [0.0, -2.22, 17.25], [-1.92, -1.11, 18.03], [-0.0, -2.2, 19.65], [-1.92, -1.11, 20.34], [-1.91, -3.29, 21.22], [-1.98, -1.12, 23.02], [-1.88, -3.39, 23.46], [-0.0, -2.44, 24.54], [-1.91, -9.97, 7.04], [0.0, -8.86, 7.85], [-1.91, -7.75, 8.64], [0.0, -8.86, 10.18], [-1.92, -7.75, 10.97], [-3.84, -0.0, 11.76], [-1.92, -7.75, 13.33], [-3.84, 0.0, 14.11], [0.0, -8.86, 14.9], [-3.84, 0.0, 16.46], [0.0, -8.86, 17.25], [-1.92, -7.75, 18.03], [0.01, -8.89, 19.67], [-1.92, -7.75, 20.31], [-3.85, -0.01, 21.26], [-1.93, -7.7, 22.73], [-1.94, -9.84, 23.53], [-0.11, -8.72, 24.5], [-5.75, -9.97, 7.04], [-3.84, -8.86, 7.85], [-5.75, -7.75, 8.64], [-3.84, -8.86, 10.18], [-5.76, -7.75, 10.97], [0.0, -0.0, 11.76], [-5.76, -7.75, 13.33], [0.0, 0.0, 14.11], [-3.84, -8.86, 14.9], [0.0, 0.0, 16.46], [-3.84, -8.86, 17.25], [-5.76, -7.75, 18.03], [-3.85, -8.88, 19.67], [-5.76, -7.77, 20.33], [0.01, -0.07, 21.35], [-5.76, -7.78, 22.81], [-5.76, -9.97, 23.66], [-3.79, -8.66, 24.51], [-1.76, -5.34, 36.16], [-1.44, -7.0, 33.77], [-1.76, -5.34, 31.34], [-1.37, -7.11, 28.74], [-1.74, -5.54, 26.32], [-4.53, -4.24, 36.16], [-4.21, -5.9, 33.77], [-4.53, -4.24, 31.34], [-4.03, -5.85, 28.65], [-4.17, -3.75, 26.41], [1.01, -6.45, 36.16], [1.33, -8.11, 33.77], [1.01, -6.45, 31.34], [1.42, -7.77, 28.89], [-6.0, -6.01, 26.31], [-1.12, -8.67, 36.16], [-2.72, -0.36, 33.77], [-1.12, -8.67, 31.34], [-2.74, -0.35, 28.82], [-0.49, -8.58, 26.3], [-3.89, -7.56, 36.16], [-3.57, -9.22, 33.77], [-3.89, -7.56, 31.34], [-3.59, -9.11, 29.09], [-3.71, -8.23, 26.31], [1.65, -9.78, 36.16], [0.05, -1.47, 33.77], [1.65, -9.78, 31.34], [0.14, -1.63, 29.1], [1.7, -9.85, 27.3], [-2.4, -2.02, 36.16], [-2.08, -3.68, 33.77], [-2.4, -2.02, 31.34], [-2.04, -3.58, 28.73], [-2.6, -1.75, 26.3], [-5.17, -0.91, 36.16], [-4.85, -2.57, 33.77], [-5.17, -0.91, 31.34], [-4.86, -2.76, 29.03], [-5.16, -0.93, 27.09], [0.37, -3.13, 36.16], [0.69, -4.79, 33.77], [0.37, -3.13, 31.34], [0.66, -4.76, 28.7], [0.2, -2.72, 26.35]], "relaxed_positions_A": [[-3.83, -6.64, 7.04], [-1.92, -5.54, 7.85], [-3.83, -4.43, 8.64], [-1.92, -5.54, 10.18], [-3.84, -4.43, 10.97], [-3.84, -6.65, 11.76], [-3.84, -4.43, 13.33], [-3.84, -6.65, 14.11], [-1.92, -5.54, 14.9], [-3.84, -6.65, 16.46], [-1.92, -5.54, 17.25], [-3.84, -4.43, 18.03], [-1.92, -5.53, 19.59], [-3.84, -4.42, 20.36], [-3.85, -6.63, 21.14], [-3.84, -4.41, 22.69], [-3.84, -6.6, 23.47], [-1.89, -5.53, 24.3], [-5.75, -3.32, 7.04], [-3.84, -2.22, 7.85], [-5.75, -1.11, 8.64], [-3.84, -2.22, 10.18], [-5.76, -1.11, 10.97], [-5.76, -3.32, 11.76], [-5.76, -1.11, 13.33], [-5.76, -3.32, 14.11], [-3.84, -2.22, 14.9], [-5.76, -3.32, 16.46], [-3.84, -2.22, 17.25], [-5.76, -1.11, 18.03], [-3.84, -2.2, 19.61], [-5.76, -1.11, 20.42], [-5.75, -3.31, 21.18], [-5.66, -1.15, 22.85], [-5.74, -3.35, 23.56], [-3.63, -2.71, 24.79], [0.0, -6.64, 7.04], [-5.75, -5.54, 7.85], [0.0, -4.43, 8.64], [-5.76, -5.54, 10.18], [-0.0, -4.43, 10.97], [0.0, -6.65, 11.76], [0.0, -4.43, 13.33], [0.0, -6.65, 14.11], [-5.76, -5.54, 14.9], [0.0, -6.65, 16.46], [-5.76, -5.54, 17.25], [0.0, -4.43, 18.03], [-5.75, -5.54, 19.59], [0.01, -4.42, 20.36], [0.0, -6.65, 21.12], [0.04, -4.46, 22.68], [0.01, -6.64, 23.44], [-5.77, -5.59, 24.32], [-1.91, -3.32, 7.04], [0.0, -2.22, 7.85], [-1.91, -1.11, 8.64], [0.0, -2.22, 10.18], [-1.92, -1.11, 10.97], [-1.92, -3.32, 11.76], [-1.92, -1.11, 13.33], [-1.92, -3.32, 14.11], [0.0, -2.22, 14.9], [-1.92, -3.32, 16.46], [0.0, -2.22, 17.25], [-1.92, -1.11, 18.03], [0.0, -2.2, 19.6], [-1.92, -1.1, 20.43], [-1.9, -3.32, 21.16], [-2.02, -1.14, 22.84], [-1.87, -3.37, 23.48], [0.0, -2.34, 24.29], [-1.91, -9.97, 7.04], [0.0, -8.86, 7.85], [-1.91, -7.75, 8.64], [0.0, -8.86, 10.18], [-1.92, -7.75, 10.97], [-3.84, -0.0, 11.76], [-1.92, -7.75, 13.33], [-3.84, 0.0, 14.11], [0.0, -8.86, 14.9], [-3.84, 0.0, 16.46], [0.0, -8.86, 17.25], [-1.92, -7.75, 18.03], [0.01, -8.88, 19.61], [-1.92, -7.75, 20.36], [-3.85, 0.02, 21.18], [-1.93, -7.7, 22.67], [-1.95, -9.86, 23.55], [-0.07, -8.76, 24.27], [-5.75, -9.97, 7.04], [-3.84, -8.86, 7.85], [-5.75, -7.75, 8.64], [-3.84, -8.86, 10.18], [-5.76, -7.75, 10.97], [0.0, -0.0, 11.76], [-5.76, -7.75, 13.33], [0.0, 0.0, 14.11], [-3.84, -8.86, 14.9], [0.0, 0.0, 16.46], [-3.84, -8.86, 17.25], [-5.76, -7.75, 18.03], [-3.85, -8.88, 19.61], [-5.76, -7.78, 20.4], [0.0, -0.05, 21.28], [-5.76, -7.76, 22.71], [-5.76, -9.98, 23.72], [-3.83, -8.72, 24.29], [-1.75, -5.35, 36.15], [-1.43, -7.01, 33.76], [-1.75, -5.35, 31.32], [-1.36, -7.15, 28.67], [-1.76, -5.56, 26.21], [-4.52, -4.24, 36.15], [-4.2, -5.9, 33.76], [-4.52, -4.24, 31.32], [-4.01, -5.88, 28.59], [-4.18, -3.7, 26.39], [1.02, -6.46, 36.15], [1.34, -8.12, 33.76], [1.02, -6.46, 31.32], [1.44, -7.8, 28.88], [-5.97, -5.99, 26.2], [-1.11, -8.67, 36.15], [-2.71, -0.36, 33.76], [-1.11, -8.67, 31.32], [-2.75, -0.37, 28.83], [-0.44, -8.61, 26.16], [-3.88, -7.56, 36.15], [-3.56, -9.22, 33.76], [-3.88, -7.56, 31.32], [-3.57, -9.15, 29.09], [-3.72, -8.34, 26.21], [1.66, -9.78, 36.15], [0.06, -1.47, 33.76], [1.66, -9.78, 31.32], [0.13, -1.59, 29.12], [1.68, -9.86, 27.25], [-2.39, -2.02, 36.15], [-2.07, -3.69, 33.76], [-2.39, -2.03, 31.32], [-2.05, -3.53, 28.71], [-2.66, -1.71, 26.29], [-5.16, -0.92, 36.15], [-4.84, -2.58, 33.76], [-5.16, -0.92, 31.32], [-4.86, -2.73, 29.06], [-5.22, -0.97, 27.06], [0.38, -3.13, 36.15], [0.7, -4.79, 33.76], [0.38, -3.13, 31.32], [0.66, -4.71, 28.6], [0.17, -2.63, 26.24]], "largest_force_eV_per_A": 0.058}, "run_times": ["structure search with the learned potential PET-MAD and D3 (153 atoms): 268 s on 16 vCPUs (Intel Xeon).", "r²SCAN+rVV10 potentials and edges of a bulk crystal in our DFT code (3 atoms): 9 s on 16 vCPUs (Intel Xeon).", "HSE06 band edges of a bulk crystal in our DFT code (3 atoms): 5 s on 16 vCPUs (Intel Xeon).", "r²SCAN+rVV10 relaxation of a slab in our DFT code, 2 runs (108 to 153 atoms): 159 to 355 s each on 16 vCPUs (Intel Xeon).", "r²SCAN+rVV10 single point of a slab in our DFT code, 2 runs (108 to 153 atoms): 228 to 382 s each on 16 vCPUs (AMD EPYC, Intel Xeon).", "r²SCAN+rVV10 relaxation of a slab in our DFT code (45 atoms): 73 s on 16 vCPUs (Intel Xeon).", "r²SCAN+rVV10 single point of a slab in our DFT code (45 atoms): 81 s on 16 vCPUs (AMD EPYC)."]}